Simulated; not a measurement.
{"material": "C2/m HgCdO₂(100) on P-3m1 CaZn₂As₂(0001)", "family": "junctions of semiconductors and insulators", "design": {"substrate": "CaZn2As2", "film": "HgCdO2", "fit": 1}, "method": "One abrupt interface between two stoichiometric slabs in vacuum, at 0 K, with the film strained to the substrate. Indices are on the axes of each space group's standard setting. Each crystal was relaxed beforehand in r²SCAN+rVV10 in VASP. The learned potential PET-MAD ranked its faces and endings, and with D3 chose the arrangement, and but for magnetic metals and some other magnets set the film's thinning and inner displacements and each slab's far face, which DFT holds as they are. r²SCAN+rVV10 in our DFT code (PAW, 480 eV, dipole correction) relaxed up to 6 Å on each side of the interface, and the same atoms of each slab alone, for up to three pairs of endings. The values are those of the pair with the highest work of separation less the cost of its two cuts, which is the potential's less what the bare slabs gain in DFT. Band edges are those of the unstrained bulk crystals in HSE06, plus any spin–orbit shift from r²SCAN in VASP, lined up by the atoms' potentials in each slab's middle, and followed to the interface along any field there.", "check_against_measurements": {"summary": "The valence offsets were compared with published measurements on 103 pairs, whatever face was measured, and the conduction offsets on 40, many of them derived from measured gaps. They were 0.91 and 0.93 eV off (root mean square). Half of the valence offsets were within 0.38 eV, but 19 missed by over 1 eV, and the worst by 3.9 eV. Sorted afterwards, those with a face that is said to be made neutral by a partly filled plane, or with a warning of a field, did no better than predicting no change, and those with a gap of over 6 eV were about 1.2 eV off. The work and the dipole are unchecked. About a fifth of the library was added after this comparison: most of its magnets, ordered alloys and semimetals, every crystal of over 24 atoms, and those with Pr, Nd or a noble gas.", "properties": {"valence offset": {"bar": "missed, with a mean error in a change of 0.92 eV, against a bar of 0.35 and 1.76 for predicting no change", "least_change_taken_as_resolved": "0.95 eV"}, "conduction offset": {"bar": "missed, with a mean error in a change of 0.70 eV, against a bar of 0.35 and 1.42 for predicting no change", "least_change_taken_as_resolved": "0.95 eV"}}}, "known_limit": "Our DFT code often warns that a k-mesh, which is shifted off Γ, lacks the crystal's symmetry. For 107 bulk crystals with that warning, the HSE06 gaps were within 0.1 eV of VASP's. Its effect on the slabs is untested.", "warnings": ["Nothing tests how far the two crystals would react in time, or whether this interface could be grown. Other faces, endings or oxygen contents can give very different values."], "caution": "Some of these results are doubtful; see the notes after them.", "substrate": {"formula": "CaZn2As2", "space_group": "P-3m1", "lattice_lengths_A": [4.134, 4.134, 6.963], "face": "(0001)", "cells_in_the_ending": 1, "outer_planes_before_relaxing": "Zn, As at 0.8 Å, Ca at 2.6 Å", "on_the_relaxed_bare_face": "each element's outermost atom lies at a depth of 0.0 Å for Zn, 0.4 Å for As and 2.3 Å for Ca", "hse06_gap_eV": 1.21, "r2scan_rvv10_gap_without_spin_orbit_coupling_eV": 0.89, "spin_orbit_coupling_included": true, "bare_ionisation_energy_eV": 4.57, "bare_electron_affinity_eV": 3.36}, "film": {"formula": "HgCdO2", "space_group": "C2/m", "lattice_lengths_A": [6.019, 3.463, 6.466], "face": "(100)", "cells_in_the_ending": 1, "outer_planes_before_relaxing": "O, HgCd at 0.7 Å, O at 1.4 Å, O at 2.9 Å", "on_the_relaxed_bare_face": "each element's outermost atom lies at a depth of 0.0 Å for O, 0.7 Å for Hg and 0.7 Å for Cd", "note": "The lattice lengths are the unstrained crystal's, and the bare levels the strained film's.", "hse06_gap_eV": 1.85, "r2scan_rvv10_gap_without_spin_orbit_coupling_eV": 0.79, "spin_orbit_coupling_included": true, "bare_ionisation_energy_eV": 6.59, "bare_electron_affinity_eV": 4.74}, "fit": "2 cells of HgCdO₂(100) on 3 of CaZn₂As₂(0001), with [01-1] along [1-100], in 44.4 Å² and 124 atoms; the film is strained by +3.4% and −4.1% in the plane and +1.2% along its normal", "values": {"valence_offset_eV": -1.98, "conduction_offset_eV": -1.34, "work_of_separation_J_per_m2": 1.01, "shortest_distance_across_A": 2.01, "interface_dipole_eV": 0.04, "alignment": "a broken gap (type III), with the lower conduction edge in HgCdO₂ and the higher valence edge in CaZn₂As₂"}, "standard_errors": {"valence_offset_eV": 0.2, "conduction_offset_eV": 0.2, "interface_dipole_eV": 0.2}, "definitions": {"valence_offset_eV": "The film's valence edge less the substrate's.", "conduction_offset_eV": "The film's conduction edge less the substrate's.", "work_of_separation_J_per_m2": "The energy to part the interface into two relaxed slabs, with the film still strained.", "shortest_distance_across_A": "The shortest distance between an atom of the substrate and one of the film.", "interface_dipole_eV": "How far joining raises the film's levels against the substrate's, from where a common vacuum level puts them.", "standard_errors": "Rough allowances for tied endings, a field in a slab, charge in r²SCAN's bands or a semimetal's gap on the k-mesh. They aren't statistical, and leave out the method's own error."}, "search": ["the learned potential PET-MAD, with D3's dispersion, relaxed 32 placings, and has a work of separation of 1.06 J/m² for this one", "CaZn₂As₂ ends, before relaxing and in one cell of its face, in Zn, As at 0.8 Å, Ca at 2.6 Å", "HgCdO₂ ends, before relaxing and in one cell of its face, in O, HgCd at 0.7 Å, O at 1.4 Å, O at 2.9 Å"], "other_endings": [], "bonding": "shortest distance across 2.01 Å (O–Zn, the film's atom first); contacts within 1.17 times their covalent radii and 0.7 Å of both atoms' shortest: O–Zn 4.5 per nm² at 2.01–2.04 Å", "structure": {"cell_A": [[0.0, 7.16, 0.0], [-6.2, -3.58, 0.0], [0.0, 0.0, 64.0]], "symbols": "Zn As Ca As Zn Zn As Ca As Zn Zn As Ca As Zn Zn As Ca As Zn Zn As Ca As Zn Zn As Ca As Zn Zn As Ca As Zn Zn As Ca As Zn Zn As Ca As Zn Zn As Ca As Zn Zn As Ca As Zn Zn As Ca As Zn O Hg Cd O O Hg Cd O O Hg Cd O O Hg Cd O O Hg Cd O O Hg Cd O O Hg Cd O O Hg Cd O O Hg Cd O O Hg Cd O O Hg Cd O O Hg Cd O O Hg Cd O O Hg Cd O O Hg Cd O O Hg Cd O", "substrate_atoms": 60, "positions_from_the_learned_potential_A": [[-2.07, 1.19, 7.25], [-4.14, 2.39, 7.62], [-4.13, 0.0, 9.56], [-2.07, 1.19, 11.36], [-4.13, 2.39, 12.13], [-2.07, 1.19, 13.95], [-4.13, 2.39, 14.72], [-4.13, -0.0, 16.52], [-2.07, 1.19, 18.32], [-4.13, 2.39, 19.09], [-2.07, 1.19, 20.91], [-4.13, 2.39, 21.68], [-4.13, -0.0, 23.48], [-2.07, 1.19, 25.29], [-4.13, 2.39, 26.06], [-2.07, 1.19, 27.87], [-4.14, 2.39, 28.62], [-4.08, 0.04, 30.45], [-2.11, 1.16, 32.55], [-4.22, 2.51, 32.94], [-4.13, -2.39, 7.25], [-0.0, 2.39, 7.62], [-6.2, -3.57, 9.56], [-4.13, -2.39, 11.36], [-6.2, -1.19, 12.13], [-4.13, -2.39, 13.95], [-6.2, -1.19, 14.72], [0.0, 0.0, 16.52], [-4.13, -2.39, 18.32], [-6.2, -1.19, 19.09], [-4.13, -2.39, 20.91], [-6.2, -1.19, 21.68], [0.0, 0.0, 23.48], [-4.13, -2.39, 25.29], [-6.2, -1.19, 26.06], [-4.13, -2.39, 27.87], [-0.0, 2.39, 28.62], [-0.03, -0.02, 30.47], [-4.14, -2.33, 32.11], [-0.02, 2.39, 32.65], [-6.2, 1.19, 7.25], [-2.07, -1.19, 7.62], [-2.06, 3.58, 9.56], [-0.0, 4.77, 11.36], [-2.07, 5.97, 12.13], [0.0, 4.77, 13.95], [-2.07, 5.97, 14.72], [-2.07, 3.58, 16.52], [0.0, 4.77, 18.32], [-2.07, 5.97, 19.09], [0.0, 4.77, 20.91], [-2.07, 5.97, 21.68], [-2.07, 3.58, 23.48], [0.0, 4.77, 25.29], [-2.07, 5.97, 26.06], [0.0, 4.77, 27.87], [-2.07, 5.96, 28.62], [-2.09, 3.56, 30.46], [-6.15, 1.16, 32.16], [-2.02, 5.76, 32.98], [-2.93, 3.46, 56.75], [-2.01, 1.86, 56.1], [-5.04, 3.53, 56.02], [-4.18, -1.55, 55.45], [-4.76, 3.06, 53.83], [-3.85, 1.47, 53.11], [-3.86, -2.1, 53.18], [-2.94, -0.12, 52.41], [-3.41, 4.4, 51.03], [-2.59, 2.82, 50.24], [-5.69, -2.55, 50.24], [-1.77, 1.24, 49.45], [-5.32, -3.03, 48.08], [-4.5, 2.55, 47.29], [-1.4, 0.76, 47.29], [-3.68, 0.97, 46.5], [-4.13, -1.51, 45.13], [-3.31, 4.07, 44.34], [-3.31, 0.49, 44.34], [-2.49, 2.49, 43.55], [-2.94, 0.01, 42.18], [-5.22, 3.8, 41.39], [-2.12, 2.01, 41.39], [-4.4, 2.22, 40.6], [-1.75, 1.36, 39.2], [-3.94, -2.03, 38.47], [-3.97, 1.58, 38.5], [-3.01, 3.57, 37.71], [-3.66, 0.98, 36.34], [-5.69, -2.51, 35.37], [-2.62, 2.91, 35.6], [-4.75, 2.98, 34.81], [-6.03, 1.67, 56.75], [-5.11, 0.07, 56.1], [-1.94, 5.32, 56.02], [-1.08, 0.24, 55.45], [-1.66, 4.85, 53.83], [-0.75, 3.26, 53.11], [-0.76, -0.31, 53.18], [-6.04, -1.91, 52.41], [-0.31, 6.19, 51.03], [-5.69, 1.03, 50.24], [-2.59, -0.76, 50.24], [-4.87, -0.55, 49.45], [-2.22, -1.24, 48.08], [-1.4, 4.34, 47.29], [-4.5, -1.03, 47.29], [-0.58, 2.76, 46.5], [-1.03, 0.28, 45.13], [-0.21, 5.86, 44.34], [-0.21, 2.28, 44.34], [-5.59, 0.7, 43.55], [-6.04, -1.78, 42.18], [-2.12, 5.59, 41.39], [-5.22, 0.22, 41.39], [-1.3, 4.01, 40.6], [-4.87, -0.46, 39.21], [-0.87, -0.24, 38.47], [-0.84, 3.34, 38.47], [-6.18, 1.75, 37.71], [-0.43, 2.67, 36.1], [-2.75, -0.63, 35.71], [-5.84, 1.15, 35.56], [-1.82, 4.99, 34.85]], "relaxed_positions_A": [[-2.07, 1.19, 7.25], [-4.14, 2.39, 7.62], [-4.13, 0.0, 9.56], [-2.07, 1.19, 11.36], [-4.13, 2.39, 12.13], [-2.07, 1.19, 13.95], [-4.13, 2.39, 14.72], [-4.13, 0.0, 16.52], [-2.07, 1.19, 18.32], [-4.13, 2.39, 19.09], [-2.07, 1.19, 20.91], [-4.13, 2.39, 21.68], [-4.13, 0.0, 23.48], [-2.07, 1.19, 25.29], [-4.13, 2.39, 26.06], [-2.07, 1.19, 27.87], [-4.13, 2.39, 28.63], [-4.08, 0.03, 30.44], [-2.1, 1.16, 32.67], [-4.21, 2.51, 32.93], [-4.13, -2.39, 7.25], [-0.0, 2.39, 7.62], [-6.2, -3.57, 9.56], [-4.13, -2.39, 11.36], [-6.2, -1.19, 12.13], [-4.13, -2.39, 13.95], [-6.2, -1.19, 14.72], [0.0, 0.0, 16.52], [-4.13, -2.39, 18.32], [-6.2, -1.19, 19.09], [-4.13, -2.39, 20.91], [-6.2, -1.19, 21.68], [0.0, 0.0, 23.48], [-4.13, -2.39, 25.29], [-6.2, -1.19, 26.06], [-4.13, -2.39, 27.87], [0.0, 2.39, 28.64], [-0.02, -0.02, 30.46], [-4.14, -2.33, 32.14], [-0.0, 2.37, 32.7], [-6.2, 1.19, 7.25], [-2.07, -1.19, 7.62], [-2.06, 3.58, 9.56], [-0.0, 4.77, 11.36], [-2.07, 5.97, 12.13], [0.0, 4.77, 13.95], [-2.07, 5.97, 14.72], [-2.07, 3.58, 16.52], [0.0, 4.77, 18.32], [-2.07, 5.97, 19.09], [0.0, 4.77, 20.91], [-2.07, 5.97, 21.68], [-2.07, 3.58, 23.48], [0.0, 4.77, 25.29], [-2.07, 5.97, 26.06], [0.0, 4.77, 27.87], [-2.06, 5.96, 28.63], [-2.08, 3.57, 30.45], [-6.14, 1.14, 32.22], [-2.01, 5.76, 32.97], [-2.99, 3.53, 56.7], [-2.07, 1.93, 56.05], [-5.1, 3.6, 55.97], [-4.23, -1.48, 55.4], [-4.81, 3.13, 53.78], [-3.91, 1.55, 53.06], [-3.91, -2.03, 53.14], [-2.99, -0.04, 52.36], [-3.46, 4.47, 50.98], [-2.64, 2.89, 50.19], [-5.74, -2.48, 50.19], [-1.82, 1.31, 49.4], [-5.37, -2.96, 48.03], [-4.55, 2.62, 47.24], [-1.45, 0.83, 47.24], [-3.73, 1.04, 46.45], [-4.18, -1.44, 45.08], [-3.36, 4.14, 44.29], [-3.36, 0.56, 44.29], [-2.54, 2.56, 43.5], [-2.99, 0.08, 42.13], [-5.27, 3.87, 41.34], [-2.17, 2.08, 41.34], [-4.45, 2.29, 40.55], [-1.78, 1.39, 39.19], [-3.97, -2.0, 38.45], [-4.0, 1.61, 38.46], [-3.04, 3.59, 37.67], [-3.66, 0.95, 36.34], [-5.7, -2.52, 35.38], [-2.61, 2.88, 35.54], [-4.74, 2.96, 34.81], [-6.09, 1.74, 56.7], [-5.17, 0.14, 56.05], [-1.99, 5.39, 55.97], [-1.13, 0.31, 55.4], [-1.71, 4.92, 53.78], [-0.81, 3.34, 53.06], [-0.81, -0.24, 53.14], [-6.09, -1.83, 52.36], [-0.36, 6.26, 50.98], [-5.74, 1.1, 50.19], [-2.64, -0.69, 50.19], [-4.92, -0.48, 49.4], [-2.27, -1.17, 48.03], [-1.45, 4.41, 47.24], [-4.55, -0.96, 47.24], [-0.63, 2.83, 46.45], [-1.08, 0.35, 45.08], [-0.26, 5.93, 44.29], [-0.26, 2.35, 44.29], [-5.64, 0.77, 43.5], [-6.09, -1.71, 42.13], [-2.17, 5.66, 41.34], [-5.27, 0.29, 41.34], [-1.35, 4.08, 40.55], [-4.9, -0.43, 39.2], [-0.89, -0.21, 38.44], [-0.86, 3.36, 38.42], [-6.2, 1.79, 37.66], [-0.43, 2.66, 36.15], [-2.75, -0.68, 35.71], [-5.83, 1.12, 35.5], [-1.82, 4.95, 34.84]], "largest_force_eV_per_A": 0.008}, "notes_on_the_results": {"warnings": ["In r²SCAN's narrower gaps the two crystals' bands overlap, so charge that passes between them may make the offsets too small."]}, "run_times": ["structure search with the learned potential PET-MAD and D3 (124 atoms): 136 s on 16 vCPUs (Intel Xeon).", "r²SCAN+rVV10 potentials and edges of a bulk crystal in our DFT code, 2 runs (4 to 5 atoms): 4 to 8 s each on 16 vCPUs (AMD EPYC, Intel Xeon).", "HSE06 band edges of a bulk crystal in our DFT code, 2 runs (4 to 5 atoms): 6 to 12 s each on 16 vCPUs (AMD EPYC, Intel Xeon).", "r²SCAN+rVV10 relaxation of a slab in our DFT code, 3 runs (60 to 124 atoms): 75 to 635 s each on 16 vCPUs (AMD EPYC, Intel Xeon).", "r²SCAN+rVV10 single point of a slab in our DFT code, 3 runs (60 to 124 atoms): 39 to 206 s each on 16 vCPUs (AMD EPYC)."]}